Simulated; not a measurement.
{"formula": "FrRb2At3", "space_group": "P-3m1", "property": "orbital make-up of the electronic states", "method": {"name": "r²SCAN+rVV10, with Löwdin's projections of the states", "program": "our DFT code", "known_error": "In our tests on 61 crystals, our DFT code and VASP agreed within 0.05 eV on a centre and 1 point on a share nine times in ten, but another choice of orbitals often changes a share by 10 to 60% of itself, and typically moves a centre by 0.1 eV, or by 0.3 for an early metal's d and 0.7 for a metal's p."}, "notes": ["Our DFT code projects the states on free atoms' orbitals, made orthogonal by Löwdin's method, and our own script averages over energy, so counts and shares are approximate.", "A shell's centre is the mean energy of the middle 80% of its filled states, over all its element's atoms, and its marks are the means around their 10% and 90% points. Its count includes its share of the bonds, so a formally empty shell has one too.", "Energies are from the valence-band top, and states are counted down to −17 eV. A shell may have gaps between its marks, so its centre is a mean and needn't be a level. Weight in a distant band can pull a mark far out, and the centre too.", "The shares of the highest filled and the lowest empty state are means over any states that are degenerate with them. Those within 0.3 eV can differ, since a flatter band nearby can outweigh that state.", "These states are calculated without spin–orbit coupling, which would split At 6p and Rb 4p.", "The remaining notes are on the crystal's structure and ground state.", "Nearly all the compounds of At and Fr from which the hull is built are copies of like elements' compounds, so a missing competing phase is likelier than usual.", "Spin–orbit coupling, left out unless a result names it, is strong in At. In our r²SCAN tests it raised four astatides' formation energies by 0.2 eV per At atom, lowered KAtF₄'s by as much, and narrowed the astatides' gaps by up to 0.9 eV.", "The gap in r²SCAN+rVV10 is typically 20 to 30% too narrow, by our tests.", "With spin–orbit coupling a gap in r²SCAN+rVV10 is usually too narrow, so it needn't be nearer the real one than the gap without."], "caution": "Some of these results are doubtful; see the notes after them.", "values": {"filled_shells": {"Rb 4p": {"electrons_per_atom": 6.0, "centre_eV": -9.8, "lower_mark_eV": -9.8, "upper_mark_eV": -9.8}, "At 6p": {"electrons_per_atom": 5.7, "centre_eV": -0.45, "lower_mark_eV": -0.9, "upper_mark_eV": -0.2}}, "shares_within_0.3_eV_of_the_valence_band_top_percent": {"At 6p": 98, "the rest": 2}, "shares_within_0.3_eV_of_the_conduction_band_bottom_percent": {"At 6p": 3, "the rest": 97}, "shares_of_the_highest_filled_state_percent": {"At 6p": 98, "the rest": 2}, "shares_of_the_lowest_empty_state_percent": {"the rest": 100}}, "structure": {"cell": {"a": 5.381, "c": 13.306}, "sites": [["Fr", "1a", 0, 0, 0], ["Rb", "2d", "1/3", "2/3", 0.3422], ["At", "1b", 0, 0, 0.5], ["At", "2d", "1/3", "2/3", 0.8152]], "relaxed_in": "r²SCAN+rVV10", "starting_structure": "a guess, made by putting other elements into another crystal's structure, with its cell estimated from like compounds, by learned potentials and a fit to DFT's volumes"}, "ground_state": {"method": "r²SCAN+rVV10", "program": "our DFT code", "energy_above_hull_meV_per_atom": 23, "magnetic_order": "none"}, "notes_on_the_results": {"notes": ["The highest energy at which Rb 4p holds most of the states is −9.72 eV, and the next band begins 3.35 eV above that.", "The rest of the states lies in shells that aren't named, such as most elements' outer s, or in no orbital, as between the atoms. At the conduction-band bottom it is so large that the named shells are a poor description. Most metals' empty p shells aren't projected on, so their neighbours' counts and shares take in part of that weight."]}, "run_times": {"this_property": ["Our DFT code, r²SCAN+rVV10 single point with density of states (6 atoms, 108 k-points, 720-point k-mesh for the density of states): 27 s on 16 vCPUs (Intel Xeon)."]}}